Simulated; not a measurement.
{"material": "F-43m TiPtSn(110) on P-43m Cu₃NbS₄(110)", "family": "junctions of semiconductors and insulators", "design": {"substrate": "Cu3NbS4", "film": "TiPtSn", "fit": 1}, "method": "One abrupt interface between two stoichiometric slabs in vacuum, at 0 K, with the film strained to the substrate. Indices are on the axes of each space group's standard setting. Each crystal was relaxed beforehand in r²SCAN+rVV10 in VASP. The learned potential PET-MAD ranked its faces and endings, and with D3 chose the arrangement, and but for magnetic metals and some other magnets set the film's thinning and inner displacements and each slab's far face, which DFT holds as they are. r²SCAN+rVV10 in our DFT code (PAW, 480 eV, dipole correction) relaxed up to 6 Å on each side of the interface, and the same atoms of each slab alone, for up to three pairs of endings. The values are those of the pair with the highest work of separation less the cost of its two cuts, which is the potential's less what the bare slabs gain in DFT. Band edges are those of the unstrained bulk crystals in HSE06, plus any spin–orbit shift from r²SCAN in VASP, lined up by the atoms' potentials in each slab's middle, and followed to the interface along any field there.", "check_against_measurements": {"summary": "The valence offsets were compared with published measurements on 103 pairs, whatever face was measured, and the conduction offsets on 40, many of them derived from measured gaps. They were 0.91 and 0.93 eV off (root mean square). Half of the valence offsets were within 0.38 eV, but 19 missed by over 1 eV, and the worst by 3.9 eV. Sorted afterwards, those with a face that is said to be made neutral by a partly filled plane, or with a warning of a field, did no better than predicting no change, and those with a gap of over 6 eV were about 1.2 eV off. The work and the dipole are unchecked. About a fifth of the library was added after this comparison: most of its magnets, ordered alloys and semimetals, every crystal of over 24 atoms, and those with Pr, Nd or a noble gas.", "properties": {"valence offset": {"bar": "missed, with a mean error in a change of 0.92 eV, against a bar of 0.35 and 1.76 for predicting no change", "least_change_taken_as_resolved": "0.95 eV"}, "conduction offset": {"bar": "missed, with a mean error in a change of 0.70 eV, against a bar of 0.35 and 1.42 for predicting no change", "least_change_taken_as_resolved": "0.95 eV"}}}, "known_limit": "Our DFT code often warns that a k-mesh, which is shifted off Γ, lacks the crystal's symmetry. For 107 bulk crystals with that warning, the HSE06 gaps were within 0.1 eV of VASP's. Its effect on the slabs is untested.", "warnings": ["Nothing tests how far the two crystals would react in time, or whether this interface could be grown. Other faces, endings or oxygen contents can give very different values."], "caution": "Some of these results are doubtful; see the notes after them.", "substrate": {"formula": "Cu3NbS4", "space_group": "P-43m", "lattice_lengths_A": [5.448, 5.448, 5.448], "face": "(110)", "cells_in_the_ending": 1, "outer_planes_before_relaxing": "CuS, CuNbS₂ at 1.9 Å (the cut goes through a plane of Cu₂S₂, and leaves it partly filled, with CuS)", "on_the_relaxed_bare_face": "each element's outermost atom lies at a depth of 0.0 Å for S, 1.7 Å for Nb and 1.9 Å for Cu", "hse06_gap_eV": 2.58, "r2scan_rvv10_gap_without_spin_orbit_coupling_eV": 1.81, "spin_orbit_coupling_included": true, "bare_ionisation_energy_eV": 7.35, "bare_electron_affinity_eV": 4.77}, "film": {"formula": "TiPtSn", "space_group": "F-43m", "lattice_lengths_A": [6.178, 6.178, 6.178], "face": "(110)", "cells_in_the_ending": 1, "outer_planes_before_relaxing": "TiPtSn, TiPtSn at 2.2 Å", "on_the_relaxed_bare_face": "each element's outermost atom lies at a depth of 0.0 Å for Sn, 0.3 Å for Ti and 0.4 Å for Pt", "note": "The lattice lengths are the unstrained crystal's, and the bare levels the strained film's.", "hse06_gap_eV": 1.21, "r2scan_rvv10_gap_without_spin_orbit_coupling_eV": 0.99, "spin_orbit_coupling_included": true, "bare_ionisation_energy_eV": 4.87, "bare_electron_affinity_eV": 3.66}, "fit": "3 cells of TiPtSn(110) on 2 of Cu₃NbS₄(110), with [1-1-2] along [1-10], in 83.9 Å² and 179 atoms; the film is strained by +1.8% and +1.8% in the plane and −1.5% along its normal", "values": {"valence_offset_eV": 1.04, "conduction_offset_eV": -0.34, "work_of_separation_J_per_m2": 1.58, "shortest_distance_across_A": 2.26, "interface_dipole_eV": -1.45, "alignment": "straddling (type I), with the lower conduction edge in TiPtSn and the higher valence edge in TiPtSn"}, "standard_errors": {}, "definitions": {"valence_offset_eV": "The film's valence edge less the substrate's.", "conduction_offset_eV": "The film's conduction edge less the substrate's.", "work_of_separation_J_per_m2": "The energy to part the interface into two relaxed slabs, with the film still strained.", "shortest_distance_across_A": "The shortest distance between an atom of the substrate and one of the film.", "interface_dipole_eV": "How far joining raises the film's levels against the substrate's, from where a common vacuum level puts them."}, "search": ["the learned potential PET-MAD, with D3's dispersion, relaxed 32 placings, and has a work of separation of 1.66 J/m² for this one", "Cu₃NbS₄ ends, before relaxing and in one cell of its face, in CuS, CuNbS₂ at 1.9 Å (the cut goes through a plane of Cu₂S₂, and leaves it partly filled, with CuS)", "TiPtSn ends, before relaxing and in one cell of its face, in TiPtSn, TiPtSn at 2.2 Å"], "other_endings": [], "bonding": "shortest distance across 2.26 Å (Ti–S, the film's atom first); contacts within 1.17 times their covalent radii and 0.7 Å of both atoms' shortest: Ti–S 6.0 per nm² at 2.26–2.78 Å, Pt–S 1.2 per nm² at 2.53 Å, Sn–S 1.2 per nm² at 2.55 Å, Pt–Cu 3.6 per nm² at 2.57–2.82 Å, Sn–Cu 4.8 per nm² at 2.67–3.03 Å, Pt–Nb 1.2 per nm² at 2.73 Å, Ti–Nb 2.4 per nm² at 3.04–3.06 Å, Ti–Cu 1.2 per nm² at 3.05 Å, Sn–Nb 2.4 per nm² at 3.12–3.15 Å", "structure": {"cell_A": [[0.0, 7.704, 0.0], [-10.896, 0.0, 0.0], [0.0, 0.0, 56.0]], "symbols": "Cu S Cu Nb S S S Cu Cu S Cu Nb S S S Cu Cu S Cu Nb S S S Cu Cu S Cu Nb S S S Cu Cu S Cu Nb S S S Cu Cu S Cu Nb S S S Cu Cu S Cu Nb S S S Cu Cu S Cu Nb S S S Cu Cu S Cu Nb S S S Cu Cu S Cu Nb S S S Cu Ti Pt Sn Ti Pt Sn Ti Pt Sn Ti Pt Sn Ti Pt Sn Ti Pt Sn Ti Pt Sn Ti Pt Sn Ti Pt Sn Ti Pt Sn Ti Pt Sn Ti Pt Sn Ti Pt Sn Ti Pt Sn Ti Pt Sn Ti Pt Sn Ti Pt Sn Ti Pt Sn Ti Pt Sn Ti Pt Sn Ti Pt Sn Ti Pt Sn Ti Pt Sn Ti Pt Sn Ti Pt Sn Ti Pt Sn Ti Pt Sn Ti Pt Sn Ti Pt Sn Ti Pt Sn Ti Pt Sn Ti Pt Sn Ti Pt Sn", "substrate_atoms": 80, "positions_from_the_learned_potential_A": [[-2.48, 5.98, 7.67], [-1.27, 4.19, 7.23], [-5.44, 3.94, 9.15], [-2.71, 3.85, 9.05], [-4.05, 5.81, 9.22], [-4.09, 2.04, 9.12], [-1.41, 3.81, 10.97], [-2.78, 1.93, 11.02], [-2.68, 5.74, 11.08], [-1.39, 0.0, 11.09], [-5.45, 0.0, 12.97], [-2.72, 0.0, 12.97], [-4.06, 1.89, 12.97], [-4.06, 5.82, 12.97], [-1.39, 0.0, 14.86], [-2.72, 5.78, 14.9], [-2.72, 1.93, 14.9], [-1.39, 3.85, 14.93], [-5.45, 3.85, 16.82], [-2.72, 3.85, 16.82], [-4.06, 5.74, 16.82], [-4.06, 1.96, 16.82], [-1.39, 3.85, 18.71], [-2.72, 1.93, 18.75], [-2.72, 5.78, 18.75], [-1.39, 0.0, 18.79], [-5.45, 0.0, 20.67], [-2.72, 0.0, 20.67], [-4.06, 1.89, 20.67], [-4.06, 5.82, 20.67], [-1.39, 0.04, 22.62], [-2.81, 5.84, 22.71], [-2.69, 2.0, 22.47], [-1.59, 3.93, 22.55], [-5.75, 3.21, 24.89], [-2.84, 3.73, 24.57], [-3.88, 5.84, 24.82], [-4.13, 1.78, 24.19], [-1.14, 3.86, 26.2], [-2.7, 0.14, 24.87], [-7.93, 5.98, 7.67], [-6.72, 4.19, 7.23], [-10.88, 3.94, 9.15], [-8.16, 3.85, 9.05], [-9.5, 5.81, 9.22], [-9.54, 2.04, 9.12], [-6.86, 3.81, 10.97], [-8.23, 1.93, 11.02], [-8.13, 5.74, 11.08], [-6.84, 0.0, 11.09], [0.0, 0.0, 12.97], [-8.17, 0.0, 12.97], [-9.51, 1.89, 12.97], [-9.51, 5.82, 12.97], [-6.84, 0.0, 14.86], [-8.17, 5.78, 14.9], [-8.17, 1.93, 14.9], [-6.84, 3.85, 14.93], [0.0, 3.85, 16.82], [-8.17, 3.85, 16.82], [-9.51, 5.74, 16.82], [-9.51, 1.96, 16.82], [-6.84, 3.85, 18.71], [-8.17, 1.93, 18.75], [-8.17, 5.78, 18.75], [-6.84, 0.0, 18.79], [0.0, 0.0, 20.67], [-8.17, 0.0, 20.67], [-9.51, 1.89, 20.67], [-9.51, 5.82, 20.67], [-6.81, 0.0, 22.53], [-8.08, 5.7, 22.55], [-8.13, 2.0, 22.62], [-6.78, 3.83, 22.93], [-0.07, 3.88, 24.16], [-8.29, 3.93, 24.7], [-9.69, 5.76, 24.15], [-9.64, 2.01, 24.48], [-7.17, 7.22, 25.6], [-9.53, 7.61, 25.62], [-9.79, 3.24, 48.46], [-3.5, 0.58, 48.46], [-4.39, 3.17, 48.77], [-2.61, 1.83, 46.51], [-3.51, 4.4, 46.47], [-0.84, 4.34, 46.43], [-2.62, 5.68, 44.31], [-3.53, 0.54, 44.33], [-0.82, 0.52, 44.34], [-2.62, 1.82, 42.19], [-10.79, 1.82, 42.19], [-0.82, 4.37, 42.19], [-6.25, 0.54, 40.04], [-3.53, 0.54, 40.04], [-4.46, 3.08, 40.04], [-2.62, 1.82, 37.89], [-3.53, 4.39, 37.89], [-0.82, 4.37, 37.89], [-2.62, 5.67, 35.74], [-3.53, 0.54, 35.74], [-4.46, 3.08, 35.74], [-2.62, 1.82, 33.59], [-3.53, 4.39, 33.59], [-0.82, 4.37, 33.59], [-2.62, 5.68, 31.46], [-3.53, 0.54, 31.44], [-4.44, 3.08, 31.45], [-2.63, 1.8, 29.3], [-3.51, 4.42, 29.33], [-0.82, 4.33, 29.38], [-2.67, 5.65, 27.03], [-3.56, 0.54, 27.32], [-4.42, 3.13, 27.18], [-6.16, 0.67, 48.46], [-10.76, 5.72, 48.46], [-0.76, 0.6, 48.77], [-9.87, 6.97, 46.51], [-10.78, 1.84, 46.47], [-8.1, 1.77, 46.43], [-9.88, 3.11, 44.31], [-10.79, 5.68, 44.33], [-8.09, 5.65, 44.34], [-9.88, 6.96, 42.19], [-7.16, 6.96, 42.19], [-8.09, 1.8, 42.19], [-2.62, 5.67, 40.04], [-10.79, 5.68, 40.04], [-0.82, 0.51, 40.04], [-9.88, 6.96, 37.89], [-10.79, 1.82, 37.89], [-8.09, 1.8, 37.89], [-9.88, 3.11, 35.74], [-10.79, 5.68, 35.74], [-0.82, 0.51, 35.74], [-9.88, 6.96, 33.59], [-10.79, 1.82, 33.59], [-8.09, 1.8, 33.59], [-9.89, 3.09, 31.45], [-10.78, 5.69, 31.46], [-0.83, 0.51, 31.45], [-9.9, 7.0, 29.3], [-10.84, 1.78, 29.25], [-8.13, 1.86, 29.28], [-9.97, 2.79, 26.99], [-10.73, 5.7, 27.34], [-0.86, 0.44, 26.97], [-2.53, 5.81, 48.46], [-7.13, 3.15, 48.46], [-8.02, 5.74, 48.77], [-6.24, 4.4, 46.51], [-7.15, 6.97, 46.47], [-4.47, 6.91, 46.43], [-6.25, 0.54, 44.31], [-7.16, 3.11, 44.33], [-4.45, 3.08, 44.34], [-6.25, 4.39, 42.19], [-3.53, 4.39, 42.19], [-4.46, 6.93, 42.19], [-9.88, 3.11, 40.04], [-7.16, 3.11, 40.04], [-8.09, 5.65, 40.04], [-6.25, 4.39, 37.89], [-7.16, 6.96, 37.89], [-4.46, 6.93, 37.89], [-6.25, 0.54, 35.74], [-7.16, 3.11, 35.74], [-8.09, 5.65, 35.74], [-6.25, 4.39, 33.59], [-7.16, 6.96, 33.59], [-4.46, 6.93, 33.59], [-6.26, 0.56, 31.46], [-7.15, 3.11, 31.43], [-8.09, 5.64, 31.46], [-6.21, 4.38, 29.33], [-7.15, 7.03, 29.37], [-4.47, 6.89, 29.35], [-6.24, 0.71, 27.29], [-7.16, 3.1, 27.09], [-8.07, 5.59, 27.33]], "relaxed_positions_A": [[-2.48, 5.98, 7.67], [-1.27, 4.19, 7.23], [-5.44, 3.94, 9.15], [-2.71, 3.85, 9.05], [-4.05, 5.81, 9.22], [-4.09, 2.04, 9.12], [-1.41, 3.81, 10.97], [-2.78, 1.93, 11.02], [-2.68, 5.74, 11.08], [-1.39, 0.0, 11.09], [-5.45, 0.0, 12.97], [-2.72, 0.0, 12.97], [-4.06, 1.89, 12.97], [-4.06, 5.82, 12.97], [-1.39, 0.0, 14.86], [-2.72, 5.78, 14.9], [-2.72, 1.93, 14.9], [-1.39, 3.85, 14.93], [-5.45, 3.85, 16.82], [-2.72, 3.85, 16.82], [-4.06, 5.74, 16.82], [-4.06, 1.96, 16.82], [-1.39, 3.85, 18.71], [-2.72, 1.93, 18.75], [-2.72, 5.78, 18.75], [-1.39, 0.0, 18.79], [-5.45, 0.0, 20.67], [-2.72, 0.0, 20.67], [-4.06, 1.89, 20.67], [-4.06, 5.82, 20.67], [-1.38, 0.06, 22.58], [-2.78, 5.89, 22.78], [-2.7, 2.04, 22.47], [-1.58, 3.97, 22.54], [-5.8, 3.01, 24.94], [-2.84, 3.77, 24.61], [-3.88, 5.91, 24.82], [-4.09, 1.78, 24.2], [-1.12, 3.88, 26.2], [-2.68, 0.17, 25.01], [-7.93, 5.98, 7.67], [-6.72, 4.19, 7.23], [-10.88, 3.94, 9.15], [-8.16, 3.85, 9.05], [-9.5, 5.81, 9.22], [-9.54, 2.04, 9.12], [-6.86, 3.81, 10.97], [-8.23, 1.93, 11.02], [-8.13, 5.74, 11.08], [-6.84, 0.0, 11.09], [0.0, 0.0, 12.97], [-8.17, 0.0, 12.97], [-9.51, 1.89, 12.97], [-9.51, 5.82, 12.97], [-6.84, 0.0, 14.86], [-8.17, 5.78, 14.9], [-8.17, 1.93, 14.9], [-6.84, 3.85, 14.93], [0.0, 3.85, 16.82], [-8.17, 3.85, 16.82], [-9.51, 5.74, 16.82], [-9.51, 1.96, 16.82], [-6.84, 3.85, 18.71], [-8.17, 1.93, 18.75], [-8.17, 5.78, 18.75], [-6.84, 0.0, 18.79], [0.0, 0.0, 20.67], [-8.17, 0.0, 20.67], [-9.51, 1.89, 20.67], [-9.51, 5.82, 20.67], [-6.81, -0.02, 22.53], [-8.08, 5.69, 22.57], [-8.15, 1.95, 22.67], [-6.79, 3.77, 22.96], [-0.05, 3.89, 24.14], [-8.3, 3.9, 24.73], [-9.66, 5.76, 24.19], [-9.67, 2.0, 24.48], [-7.22, 7.32, 25.63], [-9.63, 7.64, 25.65], [-9.8, 3.26, 48.52], [-3.51, 0.6, 48.53], [-4.4, 3.19, 48.84], [-2.62, 1.85, 46.57], [-3.53, 4.42, 46.54], [-0.85, 4.36, 46.5], [-2.63, 5.69, 44.38], [-3.54, 0.56, 44.39], [-0.83, 0.53, 44.41], [-2.63, 1.84, 42.26], [-10.81, 1.84, 42.26], [-0.84, 4.39, 42.26], [-6.26, 0.56, 40.11], [-3.54, 0.56, 40.11], [-4.47, 3.1, 40.11], [-2.63, 1.84, 37.95], [-3.54, 4.41, 37.95], [-0.84, 4.39, 37.95], [-2.63, 5.69, 35.8], [-3.54, 0.56, 35.8], [-4.47, 3.1, 35.8], [-2.63, 1.84, 33.65], [-3.54, 4.41, 33.65], [-0.84, 4.39, 33.65], [-2.63, 5.7, 31.52], [-3.54, 0.55, 31.51], [-4.47, 3.08, 31.52], [-2.65, 1.82, 29.34], [-3.54, 4.4, 29.41], [-0.86, 4.36, 29.42], [-2.69, 5.6, 27.05], [-3.59, 0.54, 27.38], [-4.43, 3.14, 27.23], [-6.17, 0.69, 48.52], [-10.77, 5.74, 48.53], [-0.77, 0.62, 48.84], [-9.89, 6.99, 46.57], [-10.79, 1.86, 46.54], [-8.11, 1.79, 46.5], [-9.89, 3.13, 44.38], [-10.8, 5.7, 44.39], [-8.1, 5.67, 44.41], [-9.9, 6.98, 42.26], [-7.17, 6.98, 42.26], [-8.1, 1.82, 42.26], [-2.63, 5.69, 40.11], [-10.81, 5.69, 40.11], [-0.84, 0.53, 40.11], [-9.9, 6.98, 37.95], [-10.81, 1.84, 37.95], [-8.1, 1.82, 37.95], [-9.9, 3.12, 35.8], [-10.81, 5.69, 35.8], [-0.84, 0.53, 35.8], [-9.9, 6.98, 33.65], [-10.81, 1.84, 33.65], [-8.1, 1.82, 33.65], [-9.9, 3.11, 31.49], [-10.8, 5.7, 31.51], [-0.84, 0.53, 31.5], [-9.89, 7.01, 29.36], [-10.82, 1.83, 29.32], [-8.11, 1.87, 29.33], [-9.94, 2.92, 27.09], [-10.74, 5.72, 27.39], [-0.9, 0.46, 27.12], [-2.54, 5.82, 48.52], [-7.14, 3.17, 48.53], [-8.04, 5.76, 48.84], [-6.26, 4.42, 46.57], [-7.16, 6.99, 46.54], [-4.48, 6.93, 46.5], [-6.26, 0.56, 44.38], [-7.17, 3.13, 44.39], [-4.47, 3.1, 44.41], [-6.26, 4.41, 42.26], [-3.54, 4.41, 42.26], [-4.47, 6.95, 42.26], [-9.9, 3.12, 40.11], [-7.17, 3.13, 40.11], [-8.1, 5.67, 40.11], [-6.26, 4.41, 37.95], [-7.17, 6.98, 37.95], [-4.47, 6.95, 37.95], [-6.26, 0.56, 35.8], [-7.17, 3.13, 35.8], [-8.1, 5.67, 35.8], [-6.26, 4.41, 33.65], [-7.17, 6.98, 33.65], [-4.47, 6.95, 33.65], [-6.26, 0.57, 31.51], [-7.18, 3.13, 31.5], [-8.11, 5.66, 31.52], [-6.24, 4.41, 29.37], [-7.17, 7.02, 29.42], [-4.48, 6.88, 29.4], [-6.23, 0.73, 27.34], [-7.23, 3.14, 27.11], [-8.08, 5.65, 27.34]], "largest_force_eV_per_A": 0.079}, "notes_on_the_results": {"warnings": ["Cu₃NbS₄'s bare levels, and so the dipole, are those of its partly filled plane, and may be far from a real surface's. So may the line-up, where the crystals hardly bond.", "Alone, the slab of TiPtSn has states deep in its gap, as a face that isn't fully reconstructed does. Its bare levels, the dipole and the work may therefore be far from a real surface's, and so may the line-up where the crystals hardly bond.", "The joined cell has rearranged, moving an atom of S in Cu₃NbS₄ by 3.6 Å, and another search could end elsewhere.", "The crystals have begun to react or mix, and the values include that. These atoms have lost at least half of their shortest bonds to their own crystal, and are bonded to the other: 1 Cu of Cu₃NbS₄ (from S to Pt) and 1 S of Cu₃NbS₄ (from Nb to Ti).", "Alone, the slab of Cu₃NbS₄ has rearranged, moving an atom of Cu by 3.3 Å. Its bare levels are that slab's, and the work is measured against it."]}, "run_times": ["structure search with the learned potential PET-MAD and D3 (179 atoms): 441 s on 16 vCPUs (AMD EPYC).", "r²SCAN+rVV10 potentials and edges of a bulk crystal in our DFT code, 2 runs (3 to 8 atoms): 5 to 8 s each on 16 vCPUs (AMD EPYC, Intel Xeon).", "HSE06 band edges of a bulk crystal in our DFT code, 2 runs (3 to 8 atoms): 8 to 28 s each on 16 vCPUs (AMD EPYC).", "r²SCAN+rVV10 relaxation of a slab in our DFT code, 3 runs (80 to 179 atoms): 70 to 778 s each on 16 vCPUs (AMD EPYC).", "r²SCAN+rVV10 single point of a slab in our DFT code, 3 runs (80 to 179 atoms): 41 to 769 s each on 16 vCPUs (AMD EPYC, Intel Xeon)."]}